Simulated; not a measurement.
{"formula": "Zr2Nb3Ru", "space_group": "P6_3/mmc", "property": "orbital make-up of the electronic states", "method": {"name": "r²SCAN, with Löwdin's projections of the states", "program": "our DFT code", "known_error": "In our tests on 61 crystals, our DFT code and VASP agreed within 0.05 eV on a centre and 1 point on a share nine times in ten, but another choice of orbitals often changes a share by 10 to 60% of itself, and typically moves a centre by 0.1 eV, or by 0.3 for an early metal's d and 0.7 for a metal's p."}, "notes": ["Our DFT code projects the states on free atoms' orbitals, made orthogonal by Löwdin's method, and our own script averages over energy, so counts and shares are approximate.", "A shell's centre is the mean energy of the middle 80% of its filled states, over all its element's atoms, and its marks are the means around their 10% and 90% points. Its count includes its share of the bonds, so a formally empty shell has one too.", "Energies are from the Fermi level, and states are counted down to −12 eV, or −17 for Zr 4d and Nb 4d. A shell may have gaps between its marks, so its centre is a mean and needn't be a level. Weight in a distant band can pull a mark far out, and the centre too.", "Densities of states are of both spins, and are converged to about 5%, except beside narrow peaks and in dips. Those at the Fermi level are averaged over about 0.1 eV, so beside a steep edge they take in its tail.", "The rest of the states lies in shells that aren't named, such as most elements' outer s, or in no orbital, as between the atoms. Most metals' empty p shells aren't projected on, so their neighbours' counts and shares take in part of that weight."], "values": {"filled_shells": {"Zr 4d": {"electrons_per_atom": 2.9, "centre_eV": -1.39, "lower_mark_eV": -3.3, "upper_mark_eV": -0.3}, "Nb 4d": {"electrons_per_atom": 4.3, "centre_eV": -1.84, "lower_mark_eV": -3.7, "upper_mark_eV": -0.4}, "Ru 4d": {"electrons_per_atom": 7.2, "centre_eV": -2.73, "lower_mark_eV": -3.8, "upper_mark_eV": -1.1}}, "states_at_the_fermi_level_per_eV_per_atom": 0.6, "mean_states_per_eV_per_atom_in_ranges_from_the_fermi_level": {"−1.5 to 0 eV": 1.28, "−0.3 to 0 eV": 1.03, "0 to 0.3 eV": 0.5, "0 to 1.5 eV": 0.88}, "shares_at_the_fermi_level_percent": {"Nb 4d": 54, "Zr 4d": 25, "Ru 4d": 7, "the rest": 14}, "states_at_the_fermi_level_per_eV_per_atom_of_its_element": {"Zr 4d": 0.44, "Nb 4d": 0.65, "Ru 4d": 0.24}}, "structure": {"cell": {"a": 5.595, "c": 8.535}, "sites": [["Zr", "4f", "1/3", "2/3", 0.0598], ["Nb", "6h", 0.8325, 0.665, 0.25], ["Ru", "2a", 0, 0, 0]], "relaxed_in": "r²SCAN", "starting_structure": "a guess, made by putting other elements into another crystal's structure, and relaxing or resizing it with learned potentials"}, "ground_state": {"method": "r²SCAN", "program": "our DFT code", "energy_above_hull_meV_per_atom": 26, "magnetic_order": "none"}, "notes_on_the_results": {"notes": ["Within 1.5 eV of the Fermi level the density of states, per eV and atom and averaged over about 0.1 eV, is highest (1.98) at −0.90 eV. It stays above half of that from −1.28 to −0.18 eV. Within 1.5 eV of the Fermi level it is lowest (0.49) at +0.20 eV."]}, "run_times": {"this_property": ["Our DFT code, r²SCAN single point with density of states (12 atoms, 256 k-points, 1,568-point k-mesh for the density of states): 20 s on 16 vCPUs (AMD EPYC)."]}}